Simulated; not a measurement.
{"material": "F-43m GaP(100) on Cm InGa₃N₄(010) [wurtzite (11-20)]", "family": "junctions of semiconductors and insulators", "design": {"substrate": "InGa3N4", "film": "GaP", "fit": 1}, "method": "One abrupt interface between two stoichiometric slabs in vacuum, at 0 K, with the film strained to the substrate. Indices are on the axes of each space group's standard setting. Each crystal was relaxed beforehand in r²SCAN+rVV10 in VASP. The learned potential PET-MAD ranked its faces and endings, and with D3 chose the arrangement, and but for magnetic metals and some other magnets set the film's thinning and inner displacements and each slab's far face, which DFT holds as they are. r²SCAN+rVV10 in our DFT code (PAW, 480 eV, dipole correction) relaxed up to 6 Å on each side of the interface, and the same atoms of each slab alone, for up to three pairs of endings. The values are those of the pair with the highest work of separation less the cost of its two cuts, which is the potential's less what the bare slabs gain in DFT. Band edges are those of the unstrained bulk crystals in HSE06, plus any spin–orbit shift from r²SCAN in VASP, lined up by the atoms' potentials in each slab's middle, and followed to the interface along any field there.", "check_against_measurements": {"summary": "The valence offsets were compared with published measurements on 103 pairs, whatever face was measured, and the conduction offsets on 40, many of them derived from measured gaps. They were 0.91 and 0.93 eV off (root mean square). Half of the valence offsets were within 0.38 eV, but 19 missed by over 1 eV, and the worst by 3.9 eV. Sorted afterwards, those with a face that is said to be made neutral by a partly filled plane, or with a warning of a field, did no better than predicting no change, and those with a gap of over 6 eV were about 1.2 eV off. The work and the dipole are unchecked. About a fifth of the library was added after this comparison: most of its magnets, ordered alloys and semimetals, every crystal of over 24 atoms, and those with Pr, Nd or a noble gas.", "properties": {"valence offset": {"bar": "missed, with a mean error in a change of 0.92 eV, against a bar of 0.35 and 1.76 for predicting no change", "least_change_taken_as_resolved": "0.95 eV"}, "conduction offset": {"bar": "missed, with a mean error in a change of 0.70 eV, against a bar of 0.35 and 1.42 for predicting no change", "least_change_taken_as_resolved": "0.95 eV"}}}, "known_limit": "Our DFT code often warns that a k-mesh, which is shifted off Γ, lacks the crystal's symmetry. For 107 bulk crystals with that warning, the HSE06 gaps were within 0.1 eV of VASP's. Its effect on the slabs is untested.", "warnings": ["InGa₃N₄ is a small ordered cell, which stands for a crystal whose mixed atoms are usually disordered. Its gap and band edges may differ from a random one's by a few tenths of an eV.", "Nothing tests how far the two crystals would react in time, or whether this interface could be grown. Other faces, endings or oxygen contents can give very different values."], "caution": "Some of these results are doubtful; see the notes after them.", "substrate": {"formula": "InGa3N4", "space_group": "Cm", "lattice_lengths_A": [12.058, 3.263, 5.677], "face": "(010)", "cells_in_the_ending": 1, "outer_planes_before_relaxing": "InGa₃N₄, InGa₃N₄ at 1.6 Å", "on_the_relaxed_bare_face": "each element's outermost atom lies at a depth of 0.0 Å for N, 0.1 Å for In and 0.4 Å for Ga", "hse06_gap_eV": 2.19, "r2scan_rvv10_gap_without_spin_orbit_coupling_eV": 1.36, "spin_orbit_coupling_included": true, "bare_ionisation_energy_eV": 6.17, "bare_electron_affinity_eV": 3.99}, "film": {"formula": "GaP", "space_group": "F-43m", "lattice_lengths_A": [5.434, 5.434, 5.434], "face": "(100)", "cells_in_the_ending": 2, "outer_planes_before_relaxing": "Ga, P₂ at 1.4 Å, Ga₂ at 2.7 Å", "on_the_relaxed_bare_face": "each element's outermost atom lies at a depth of 0.0 Å for Ga and 0.2 Å for P", "note": "The lattice lengths are the unstrained crystal's, and the bare levels the strained film's.", "hse06_gap_eV": 2.21, "r2scan_rvv10_gap_without_spin_orbit_coupling_eV": 1.79, "spin_orbit_coupling_included": true, "bare_ionisation_energy_eV": 5.36, "bare_electron_affinity_eV": 3.15}, "fit": "4 cells of GaP(100) on 1 of InGa₃N₄(010), with [010] along [001], in 60.5 Å² and 168 atoms; the film is strained by +4.5% and −1.9% in the plane and −1.0% along its normal", "values": {"valence_offset_eV": 0.6, "conduction_offset_eV": 0.63, "work_of_separation_J_per_m2": 1.72, "shortest_distance_across_A": 1.92, "interface_dipole_eV": -0.21, "alignment": "staggered (type II), with the lower conduction edge in InGa₃N₄ and the higher valence edge in GaP"}, "standard_errors": {}, "definitions": {"valence_offset_eV": "The film's valence edge less the substrate's.", "conduction_offset_eV": "The film's conduction edge less the substrate's.", "work_of_separation_J_per_m2": "The energy to part the interface into two relaxed slabs, with the film still strained.", "shortest_distance_across_A": "The shortest distance between an atom of the substrate and one of the film.", "interface_dipole_eV": "How far joining raises the film's levels against the substrate's, from where a common vacuum level puts them."}, "search": ["the learned potential PET-MAD, with D3's dispersion, relaxed 32 placings of 2 pairs of endings, and has a work of separation of 1.68 J/m² for this one", "InGa₃N₄ ends, before relaxing and in one cell of its face, in InGa₃N₄, InGa₃N₄ at 1.6 Å", "GaP(100) is made neutral by a partly filled outer plane, and ends, before relaxing and in 2 cells of its face, in Ga, P₂ at 1.4 Å, Ga₂ at 2.7 Å", "InGa₃N₄'s indices are on its ordered cell's axes, and its (010) is the (11-20) face of its parent wurtzite"], "other_endings": ["in the same DFT with GaP ending in P, Ga₂ at 1.4 Å, P₂ at 2.7 Å, which ranks 0.38 J/m² behind: valence offset +1.11 eV, conduction offset +1.14 eV, dipole +1.64 eV and work of separation 1.70 J/m², with a bare ionisation energy of 6.70 eV for GaP and P–N nearest across (its joined cell's furthest atom, of P, moved 0.90 Å; less sure, for states deep in a bare slab's gap)"], "bonding": "shortest distance across 1.92 Å (Ga–N, the film's atom first); contacts within 1.17 times their covalent radii and 0.7 Å of both atoms' shortest: Ga–N 3.3 per nm² at 1.92–1.94 Å, P–Ga 5.0 per nm² at 2.42–2.58 Å, P–In 1.7 per nm² at 2.48 Å", "structure": {"cell_A": [[5.677, 0.0, 0.0], [0.051, 10.665, 0.0], [0.0, 0.0, 53.76]], "symbols": "In Ga Ga Ga N N N N In Ga Ga Ga N N N N In Ga Ga Ga N N N N In Ga Ga Ga N N N N In Ga Ga Ga N N N N In Ga Ga Ga N N N N In Ga Ga Ga N N N N In Ga Ga Ga N N N N In Ga Ga Ga N N N N In Ga Ga Ga N N N N In Ga Ga Ga N N N N In Ga Ga Ga N N N N In Ga Ga Ga N N N N In Ga Ga Ga N N N N Ga P P Ga Ga P P Ga Ga P P Ga Ga P P Ga Ga P P Ga Ga P P Ga Ga P P Ga Ga P P Ga Ga P P Ga Ga P P Ga Ga P P Ga Ga P P Ga Ga P P Ga Ga P P Ga", "substrate_atoms": 112, "positions_from_the_learned_potential_A": [[2.76, 5.26, 7.06], [1.18, 2.55, 7.36], [2.64, 10.59, 7.33], [1.16, 7.87, 7.41], [2.9, 3.23, 7.12], [0.99, 0.77, 6.91], [2.8, 8.75, 7.25], [0.87, 6.09, 7.06], [5.63, 0.02, 8.58], [3.83, 8.04, 8.72], [5.7, 5.36, 8.65], [3.82, 2.66, 8.7], [5.69, 8.57, 8.78], [3.92, 6.1, 8.61], [0.02, 3.35, 8.71], [3.65, 0.7, 8.72], [2.88, 5.35, 10.31], [0.97, 2.7, 10.38], [2.79, 0.01, 10.36], [0.98, 7.96, 10.39], [2.87, 3.22, 10.35], [1.02, 0.77, 10.29], [2.85, 8.67, 10.37], [0.86, 6.0, 10.33], [0.0, 0.0, 11.97], [3.82, 8.04, 11.97], [5.67, 5.35, 11.97], [3.78, 2.62, 11.97], [0.04, 8.54, 11.97], [3.91, 6.12, 11.97], [5.66, 3.35, 11.97], [3.67, 0.67, 11.97], [2.87, 5.33, 13.6], [0.95, 2.71, 13.6], [2.81, 0.02, 13.6], [0.97, 7.96, 13.6], [2.86, 3.21, 13.6], [1.05, 0.78, 13.6], [2.85, 8.68, 13.6], [0.86, 6.0, 13.6], [0.0, 0.0, 15.23], [3.82, 8.04, 15.23], [5.67, 5.35, 15.23], [3.78, 2.62, 15.23], [0.04, 8.54, 15.23], [3.91, 6.12, 15.23], [5.66, 3.35, 15.23], [3.67, 0.67, 15.23], [2.87, 5.33, 16.86], [0.95, 2.71, 16.86], [2.81, 0.02, 16.86], [0.97, 7.96, 16.86], [2.86, 3.21, 16.86], [1.05, 0.78, 16.86], [2.85, 8.68, 16.86], [0.86, 6.0, 16.86], [0.0, 0.0, 18.5], [3.82, 8.04, 18.5], [5.67, 5.35, 18.5], [3.78, 2.62, 18.5], [0.04, 8.54, 18.5], [3.91, 6.12, 18.5], [5.66, 3.35, 18.5], [3.67, 0.67, 18.5], [2.87, 5.33, 20.13], [0.95, 2.71, 20.13], [2.81, 0.02, 20.13], [0.97, 7.96, 20.13], [2.86, 3.21, 20.13], [1.05, 0.78, 20.13], [2.85, 8.68, 20.13], [0.86, 6.0, 20.13], [0.0, 0.0, 21.76], [3.82, 8.04, 21.76], [5.67, 5.35, 21.76], [3.78, 2.62, 21.76], [0.04, 8.54, 21.76], [3.91, 6.12, 21.76], [5.66, 3.35, 21.76], [3.67, 0.67, 21.76], [2.87, 5.33, 23.39], [0.95, 2.71, 23.39], [2.81, 0.02, 23.39], [0.97, 7.96, 23.39], [2.86, 3.21, 23.39], [1.05, 0.78, 23.39], [2.85, 8.68, 23.39], [0.86, 6.0, 23.39], [0.0, 0.03, 25.06], [3.84, 8.04, 24.99], [5.66, 5.36, 25.02], [3.8, 2.63, 24.99], [0.06, 8.56, 25.02], [3.89, 6.11, 25.04], [5.68, 3.35, 25.02], [3.67, 0.68, 24.99], [2.83, 5.38, 26.74], [1.01, 2.69, 26.58], [2.83, 0.06, 26.66], [1.05, 7.97, 26.59], [2.88, 3.26, 26.6], [1.04, 0.76, 26.74], [2.91, 8.7, 26.63], [0.82, 6.02, 26.68], [5.66, 10.66, 28.41], [3.98, 8.0, 28.13], [5.51, 5.34, 28.26], [3.91, 2.6, 28.11], [0.2, 8.54, 28.26], [3.82, 6.16, 28.37], [0.09, 3.37, 28.23], [3.71, 0.77, 28.16], [1.69, 4.78, 46.85], [0.13, 6.3, 46.73], [3.29, 8.61, 46.73], [4.54, 4.78, 45.32], [1.71, 7.45, 45.28], [3.13, 6.11, 43.93], [0.3, 8.79, 43.93], [1.73, 10.11, 42.59], [4.55, 7.44, 42.6], [0.29, 6.11, 41.25], [3.14, 8.78, 41.25], [4.56, 10.11, 39.91], [1.71, 7.44, 39.91], [3.13, 6.11, 38.56], [0.3, 8.78, 38.56], [1.7, 4.78, 37.22], [4.55, 7.44, 37.22], [0.29, 6.11, 35.87], [3.14, 8.78, 35.87], [4.61, 10.08, 34.53], [1.68, 7.46, 34.53], [3.15, 6.12, 33.25], [0.29, 8.75, 33.1], [1.82, 10.17, 31.89], [4.43, 7.41, 31.77], [0.26, 5.99, 30.56], [3.18, 8.87, 30.38], [1.27, 7.81, 29.69], [1.72, 10.12, 46.85], [0.11, 0.97, 46.73], [3.26, 3.27, 46.73], [4.56, 10.12, 45.32], [1.69, 2.11, 45.28], [3.1, 0.77, 43.93], [0.27, 3.45, 43.93], [1.7, 4.78, 42.59], [4.53, 2.11, 42.6], [0.26, 0.78, 41.25], [3.11, 3.44, 41.25], [4.54, 4.78, 39.91], [1.69, 2.11, 39.91], [3.1, 0.78, 38.56], [0.27, 3.44, 38.56], [1.73, 10.11, 37.22], [4.53, 2.11, 37.22], [0.26, 0.78, 35.87], [3.11, 3.44, 35.87], [4.57, 4.76, 34.54], [1.65, 2.13, 34.54], [3.12, 0.79, 33.28], [0.26, 3.44, 33.14], [1.77, 4.84, 31.88], [4.35, 2.15, 31.84], [0.29, 0.85, 30.71], [3.19, 3.6, 30.36], [1.18, 2.68, 29.68]], "relaxed_positions_A": [[2.76, 5.26, 7.06], [1.18, 2.55, 7.36], [2.64, 10.59, 7.33], [1.16, 7.87, 7.41], [2.9, 3.23, 7.12], [0.99, 0.77, 6.91], [2.8, 8.75, 7.25], [0.87, 6.09, 7.06], [5.63, 0.02, 8.58], [3.83, 8.04, 8.72], [5.7, 5.36, 8.65], [3.82, 2.66, 8.7], [5.69, 8.57, 8.78], [3.92, 6.1, 8.61], [0.02, 3.35, 8.71], [3.65, 0.7, 8.72], [2.88, 5.35, 10.31], [0.97, 2.7, 10.38], [2.79, 0.01, 10.36], [0.98, 7.96, 10.39], [2.87, 3.22, 10.35], [1.02, 0.77, 10.29], [2.85, 8.67, 10.37], [0.86, 6.0, 10.33], [0.0, 0.0, 11.97], [3.82, 8.04, 11.97], [5.67, 5.35, 11.97], [3.78, 2.62, 11.97], [0.04, 8.54, 11.97], [3.91, 6.12, 11.97], [5.66, 3.35, 11.97], [3.67, 0.67, 11.97], [2.87, 5.33, 13.6], [0.95, 2.71, 13.6], [2.81, 0.02, 13.6], [0.97, 7.96, 13.6], [2.86, 3.21, 13.6], [1.05, 0.78, 13.6], [2.85, 8.68, 13.6], [0.86, 6.0, 13.6], [0.0, 0.0, 15.23], [3.82, 8.04, 15.23], [5.67, 5.35, 15.23], [3.78, 2.62, 15.23], [0.04, 8.54, 15.23], [3.91, 6.12, 15.23], [5.66, 3.35, 15.23], [3.67, 0.67, 15.23], [2.87, 5.33, 16.86], [0.95, 2.71, 16.86], [2.81, 0.02, 16.86], [0.97, 7.96, 16.86], [2.86, 3.21, 16.86], [1.05, 0.78, 16.86], [2.85, 8.68, 16.86], [0.86, 6.0, 16.86], [0.0, 0.0, 18.5], [3.82, 8.04, 18.5], [5.67, 5.35, 18.5], [3.78, 2.62, 18.5], [0.04, 8.54, 18.5], [3.91, 6.12, 18.5], [5.66, 3.35, 18.5], [3.67, 0.67, 18.5], [2.87, 5.33, 20.13], [0.95, 2.71, 20.13], [2.81, 0.02, 20.13], [0.97, 7.96, 20.13], [2.86, 3.21, 20.13], [1.05, 0.78, 20.13], [2.85, 8.68, 20.13], [0.86, 6.0, 20.13], [0.0, 0.0, 21.76], [3.82, 8.04, 21.76], [5.67, 5.35, 21.76], [3.78, 2.62, 21.76], [0.04, 8.54, 21.76], [3.91, 6.12, 21.76], [5.66, 3.35, 21.76], [3.67, 0.67, 21.76], [2.87, 5.33, 23.39], [0.95, 2.71, 23.39], [2.81, 0.02, 23.39], [0.97, 7.96, 23.39], [2.86, 3.21, 23.39], [1.05, 0.78, 23.39], [2.85, 8.68, 23.39], [0.86, 6.0, 23.39], [0.0, 0.03, 25.07], [3.84, 8.04, 24.99], [5.66, 5.36, 25.03], [3.8, 2.63, 24.99], [0.07, 8.56, 25.01], [3.89, 6.11, 25.04], [5.68, 3.35, 25.01], [3.67, 0.68, 24.99], [2.82, 5.38, 26.74], [1.02, 2.69, 26.58], [2.82, 0.06, 26.66], [1.05, 7.97, 26.58], [2.88, 3.26, 26.6], [1.03, 0.77, 26.75], [2.92, 8.71, 26.62], [0.8, 6.02, 26.69], [5.66, 10.65, 28.42], [3.99, 8.0, 28.12], [5.5, 5.34, 28.27], [3.93, 2.6, 28.1], [0.21, 8.54, 28.25], [3.8, 6.17, 28.37], [0.09, 3.37, 28.21], [3.7, 0.77, 28.16], [1.71, 4.77, 46.88], [0.14, 6.29, 46.76], [3.3, 8.6, 46.76], [4.55, 4.77, 45.35], [1.73, 7.44, 45.31], [3.14, 6.1, 43.95], [0.31, 8.78, 43.96], [1.74, 10.1, 42.62], [4.57, 7.44, 42.62], [0.3, 6.1, 41.27], [3.15, 8.77, 41.27], [4.58, 10.1, 39.93], [1.72, 7.43, 39.93], [3.14, 6.1, 38.58], [0.31, 8.77, 38.58], [1.71, 4.77, 37.24], [4.56, 7.43, 37.24], [0.3, 6.1, 35.89], [3.15, 8.77, 35.89], [4.62, 10.07, 34.55], [1.7, 7.45, 34.54], [3.16, 6.11, 33.26], [0.3, 8.74, 33.11], [1.83, 10.15, 31.9], [4.44, 7.4, 31.76], [0.28, 5.98, 30.56], [3.18, 8.87, 30.37], [1.28, 7.8, 29.67], [1.73, 10.11, 46.88], [0.12, 0.96, 46.76], [3.28, 3.26, 46.76], [4.58, 10.11, 45.35], [1.7, 2.11, 45.31], [3.12, 0.77, 43.95], [0.28, 3.45, 43.96], [1.71, 4.77, 42.62], [4.54, 2.1, 42.62], [0.27, 0.77, 41.27], [3.12, 3.43, 41.27], [4.55, 4.77, 39.93], [1.7, 2.1, 39.93], [3.11, 0.77, 38.58], [0.29, 3.43, 38.58], [1.74, 10.1, 37.24], [4.54, 2.1, 37.24], [0.27, 0.77, 35.89], [3.12, 3.43, 35.89], [4.58, 4.75, 34.56], [1.66, 2.12, 34.55], [3.12, 0.77, 33.29], [0.26, 3.43, 33.15], [1.78, 4.82, 31.89], [4.35, 2.13, 31.84], [0.3, 0.84, 30.72], [3.17, 3.58, 30.36], [1.18, 2.67, 29.67]], "largest_force_eV_per_A": 0.017}, "notes_on_the_results": {"warnings": ["GaP's bare levels, and so the dipole, are those of its partly filled plane, and may be far from a real surface's. So may the line-up, where the crystals hardly bond."]}, "run_times": ["structure search with the learned potential PET-MAD and D3 (168 atoms): 596 s on 16 vCPUs (AMD EPYC).", "r²SCAN+rVV10 potentials and edges of a bulk crystal in our DFT code, 2 runs (2 to 8 atoms): 3 to 13 s each on 16 vCPUs (AMD EPYC).", "HSE06 band edges of a bulk crystal in our DFT code, 2 runs (2 to 8 atoms): 8 to 9 s each on 16 vCPUs (Intel Xeon).", "r²SCAN+rVV10 relaxation of a slab in our DFT code, 5 runs (56 to 168 atoms): 58 to 618 s each on 16 vCPUs (AMD EPYC).", "r²SCAN+rVV10 single point of a slab in our DFT code, 5 runs (56 to 168 atoms): 19 to 176 s each on 16 vCPUs (AMD EPYC)."]}